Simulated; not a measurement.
{"property": "segregation of a dopant, solute or vacancy to a planar fault", "host": "Ru", "host_structure": "hcp", "fault": "top of the slip by 1/3[-1 2 -1 0] on (1 0 -1 0)", "guest": "Mn on a site of Ru", "series": ["Guests on sites of Ru at the top of the slip by 1/3[-1 2 -1 0] on (1 0 -1 0) in hcp Ru"], "definition": "A segregation energy is that of the cell with the guest at a site, less that with it at the reference, 10.2 Å from the fault's middle. A negative one means that the fault binds the guest. The crystal has slipped by 0.40 of the vector, where its energy is highest, so a negative one lowers the barrier to slip.", "method": "r²SCAN, with plane waves and PAW, in a fixed periodic cell of 144 sites, in which the faults lie 21 Å apart and the guest 10.1 Å from its images. The learned potential PET-MAD, which knows no charge, relaxed 15 starts, with the guest or its neighbours pushed off each site. r²SCAN relaxed every atom, from each ideal site, keeping each start's symmetry, with each atomic plane's centre held sideways. The plane waves faded out smoothly about a cutoff of 480 eV, with Gaussian smearing of 0.2 eV, and energies are taken to zero width. It was relaxed on 4×4×1 k-points, and its energy is on 6×6×2. The DFT code's search for lower electronic states ran on each final structure, on the coarser mesh, and included magnetic ones. PBEsol and RPBE repeated the main sites as single points on r²SCAN's structures, at 360 and 360 eV. The structures were scaled by 0.996 for PBEsol and 1.011 for RPBE, which brings the pure host to that functional's own volume. There is no spin–orbit coupling, and no vibration or temperature. Neighbours are listed out to 3.22 Å, or to 1.22 times the nearest one's distance if that is more.", "known_errors": "These segregation energies haven't been checked against measurements. Wider or longer cells, or denser k-meshes, moved the energies of ten substitutional solutes in nonmagnetic elemental metals by 0.005 eV (5%) on average, and at most by 0.02. Larger cells weren't tried in compounds. A search with three times the starts and no symmetry changed one of 13 cases drawn at random, none of them an interstitial, by over 0.01 eV. That was Ni in TiN, by 0.06, which can leave its site in several directions. A metal's expansion is an estimate, corrected by the finer mesh's stress and a guessed stiffness, and can differ by 0.05 Å from its relaxed structure's.", "doubts": ["Some of these results are doubtful; see the notes after them."], "segregation_energy_on_the_site_nearest_the_fault's_middle_eV": {"r2SCAN": -0.266, "PBEsol": 0.005, "RPBE": -0.129}, "agreement": "A method is within 0.01 of zero, so the sign is unsure. They span 0.271, or 203% of their mean size.", "lowest_site_near_the_fault": {"height_ang": -1.73, "segregation_energy_eV": {"r2SCAN": -0.297, "PBEsol": -0.124, "RPBE": -0.188}}, "sites": [{"height_ang": -0.83, "segregation_energy_eV": {"r2SCAN": -0.266, "PBEsol": 0.005, "RPBE": -0.129}, "r2SCAN": {"without_the_guest": {"neighbours_ang": "1 Ru at 2.570, 4 Ru at 2.678, 2 Ru at 2.704, 2 Ru at 2.724, 2 Ru at 2.911, 2 Ru at 3.152", "bader_charge_e": 0.0}, "neighbours_ang": "1 Ru at 2.536, 2 Ru at 2.680, 3 Ru at 2.705, 1 Ru at 2.728, 1 Ru at 2.740, 1 Ru at 2.763, 2 Ru at 2.912, 2 Ru at 3.150", "move_off_the_site_ang": 0.02, "bader_charge_e": 0.74, "moment_muB": 3.43, "segregation_on_the_coarser_mesh_eV": -0.252}}, {"height_ang": -1.73, "segregation_energy_eV": {"r2SCAN": -0.297, "PBEsol": -0.124, "RPBE": -0.188}, "r2SCAN": {"without_the_guest": {"neighbours_ang": "1 Ru at 2.570, 2 Ru at 2.589, 2 Ru at 2.639, 4 Ru at 2.678, 2 Ru at 2.704", "bader_charge_e": 0.0}, "neighbours_ang": "1 Ru at 2.554, 2 Ru at 2.604, 1 Ru at 2.668, 2 Ru at 2.688, 2 Ru at 2.691, 1 Ru at 2.696, 2 Ru at 2.713", "move_off_the_site_ang": 0.02, "bader_charge_e": 0.69, "moment_muB": 3.3, "segregation_on_the_coarser_mesh_eV": -0.302}}, {"height_ang": -3.2, "segregation_energy_eV": {"r2SCAN": -0.073}, "r2SCAN": {"without_the_guest": {"neighbours_ang": "2 Ru at 2.589, 4 Ru at 2.647, 2 Ru at 2.704, 4 Ru at 2.725", "bader_charge_e": 0.01}, "neighbours_ang": "2 Ru at 2.593, 4 Ru at 2.652, 3 Ru at 2.711, 1 Ru at 2.715, 2 Ru at 2.727", "move_off_the_site_ang": 0.01, "bader_charge_e": 0.7, "moment_muB": 3.12, "segregation_on_the_coarser_mesh_eV": -0.086}}, {"height_ang": -8.68, "segregation_energy_eV": {"r2SCAN": -0.009}, "r2SCAN": {"without_the_guest": {"neighbours_ang": "6 Ru at 2.642, 2 Ru at 2.696, 4 Ru at 2.704", "bader_charge_e": 0.0}, "neighbours_ang": "6 Ru at 2.646, 2 Ru at 2.697, 4 Ru at 2.707", "move_off_the_site_ang": 0.0, "bader_charge_e": 0.69, "moment_muB": 3.08, "segregation_on_the_coarser_mesh_eV": -0.009}}, {"height_ang": 10.25, "role": "the reference", "stands_at_eV": 0.0, "r2SCAN": {"without_the_guest": {"neighbours_ang": "6 Ru at 2.642, 6 Ru at 2.705", "bader_charge_e": 0.0}, "neighbours_ang": "6 Ru at 2.644, 6 Ru at 2.709", "move_off_the_site_ang": 0.0, "bader_charge_e": 0.69, "moment_muB": 3.1}}], "relaxation_volume_at_the_reference_from_the_cell's_pressure_r2SCAN_ang3": -0.3, "clean_fault_r2SCAN": {"energy_mJ_per_m2": 1213, "expansion_along_the_normal_ang": 0.19, "volume_for_each_site_ang3": 13.62}, "perfect_crystal_r2SCAN": {"space_group": "P6_3/mmc (194)", "unstrained_cell_to_which_the_indices_refer": {"a_ang": 2.704, "b_ang": 2.704, "c_ang": 4.263, "alpha": 90.0, "beta": 90.0, "gamma": 120.0}, "bulk_modulus_at_fixed_shape_and_sites_GPa": 338}, "structures_r2SCAN": {"about": "The atoms are those nearest the guest, in Å from it, with z along the fault's normal.", "cell_ang": [[5.409, -8.525, 0.0], [5.409, 8.525, 0.0], [0.27, 0.0, 21.272]], "at_a_height_of_-0.83_ang": ["Mn 0.000 0.000 0.000", "Ru 0.264 0.000 2.522", "Ru 1.332 2.139 -0.912", "Ru 1.332 -2.139 -0.912", "Ru -1.351 2.156 -0.914", "Ru -1.351 -2.156 -0.914", "Ru 2.708 0.000 -0.011", "Ru -2.728 0.000 -0.017", "Ru -1.354 0.000 -2.382", "Ru 1.347 0.000 -2.412", "Ru -1.096 2.148 1.632", "Ru -1.096 -2.148 1.632", "Ru 1.625 2.139 1.644", "Ru 1.625 -2.139 1.644", "Ru -2.432 0.000 2.533", "Ru -0.009 2.124 -3.180", "Ru -0.009 -2.124 -3.180", "Ru 2.968 0.000 2.537", "Ru -0.009 4.265 -0.018", "Ru -0.009 -4.265 -0.018", "Ru 0.264 2.136 3.999", "Ru 0.264 -2.136 3.999", "Ru -3.793 -2.118 1.645", "Ru -3.793 2.118 1.645", "Ru -4.061 -2.137 -0.910", "Ru -4.061 2.137 -0.910", "Ru 2.698 2.132 -3.180", "Ru 2.698 -2.132 -3.180", "Ru -2.711 -2.130 -3.180", "Ru -2.711 2.130 -3.180"], "at_the_reference": ["Mn 0.000 0.000 0.000", "Ru -1.348 -2.137 0.776", "Ru -1.348 2.137 0.776", "Ru 1.348 -2.138 0.776", "Ru 1.348 2.138 0.776", "Ru 0.000 -2.140 -1.558", "Ru 0.000 2.140 -1.558", "Ru -1.357 0.000 -2.343", "Ru 1.357 0.000 -2.343", "Ru 1.352 0.000 2.348", "Ru 2.709 0.000 -0.001", "Ru -1.352 0.000 2.348", "Ru -2.709 0.000 -0.001", "Ru 0.000 -2.127 3.121", "Ru 0.000 2.127 3.121", "Ru 2.703 -2.132 -1.561", "Ru 2.703 2.132 -1.561", "Ru -2.703 -2.132 -1.561", "Ru -2.703 2.132 -1.561", "Ru 0.000 4.255 0.003", "Ru 0.000 -4.255 0.003", "Ru -1.351 -2.133 -3.898", "Ru -1.351 2.133 -3.898", "Ru 1.351 -2.133 -3.897", "Ru 1.351 2.133 -3.897", "Ru 4.057 -2.133 0.778", "Ru 4.057 2.133 0.778", "Ru 2.705 -2.132 3.126", "Ru 2.705 2.132 3.126", "Ru -2.705 -2.132 3.126"]}, "notes_on_the_results": {"doubts": ["In PBEsol the largest moments at the main sites are 1.41, 2.47 and 2.12 μB, unlike r²SCAN's, so its energies are of another magnetic state."]}, "run_times": ["r²SCAN relaxation of the perfect crystal, in the DFT code (2 atoms): 19 s on 8 vCPUs (AMD EPYC).", "r²SCAN single points of the perfect crystal, in the DFT code (18 atoms): 277 s on 8 vCPUs (AMD EPYC).", "r²SCAN relaxations and single points along a slip, in the DFT code (18 atoms): 1,127 s on 16 vCPUs (AMD EPYC).", "a search of a guest's sites and forms on the learned potential PET-MAD (144 atoms): 62 s on 16 vCPUs (AMD EPYC).", "r²SCAN runs of the wide cell without a guest, in the DFT code, 2 runs (144 atoms): 209 to 1,258 s each on 16 vCPUs (AMD EPYC, Intel Xeon).", "r²SCAN relaxation and single point of a guest at one site, in the DFT code, 5 runs (144 atoms): 1,868 to 4,796 s each on 32 vCPUs (AMD EPYC, Intel Xeon).", "PBEsol search for the perfect crystal's volume, in the DFT code (2 atoms): 7 s on 8 vCPUs (AMD EPYC).", "PBEsol single points on r²SCAN's structures, in the DFT code, 3 runs (144 atoms): 1,003 to 1,373 s each on 16 vCPUs (AMD EPYC, Intel Xeon).", "RPBE search for the perfect crystal's volume, in the DFT code (2 atoms): 9 s on 8 vCPUs (AMD EPYC).", "RPBE single points on r²SCAN's structures, in the DFT code, 3 runs (144 atoms): 992 to 1,596 s each on 16 vCPUs (AMD EPYC, Intel Xeon)."]}